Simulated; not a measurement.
{"property": "nucleation of a metal on a surface: a small cluster, flat against heaped", "metal": "Re", "atoms": 5, "substrate": "bare TaC(100)", "series": ["Re clusters on bare TaC(100), by the number of atoms", "Clusters of 5 atoms on bare TaC(100), by the metal", "Clusters of 5 Re atoms, by the substrate"], "slab": "The slab was cut from the bulk crystal, with 4 atomic layers. The lowest 2 are held at the bulk's places. Its cell has 104 atoms. ", "method": "Plane-wave PAW DFT, with a dipole correction, a 3×3 k-mesh and 0.15 eV of Gaussian smearing, from which the energies are extrapolated to none. r²SCAN+rVV10 (cutoff 450 eV) chose the structures. RPBE (420 eV) and PBEsol (420 eV) relaxed those again wherever they give a value, with no wider search. All are on r²SCAN+rVV10's lattice. In the DFT code each final energy had a search for lower electronic states with collinear spins, which doesn't try every magnetic order. There is no spin–orbit, zero-point or thermal term, and no vibrations were calculated. The free atom is in each method's lowest state, which needn't be the real atom's.", "search": "The learned potentials PET-MAD-S v1.6.0 and PET-OMat-S v1.0.0 (with D3) and a third one relaxed 490 random, grown and altered starts, and any that split or came within 4.3 Å of its periodic image was dropped. r²SCAN+rVV10 at 450 eV on a 2×2 k-mesh shifted off Γ began to relax 18 of their low structures, and went on with 3, of which 2 had the full settings. A potential also chose some of the relaxations' steps, but every structure here ends on DFT's own forces (at most 0.06 eV/Å, or 0.08 in the other relaxed methods).", "definitions": "A cluster is heaped if an atom sits on top of others, or stands over 1.2 Å above one and clearly further from the slab, so an upright one counts. Any other is called flat, and can be tilted, puckered or even three-dimensional. Either may be a saddle. One under which a bond of the slab has parted counts apart, as reacted. Reactions, alloying and defects weren't searched for. But for their difference, the energies are of the lower of flat and heaped, and a positive binding is a gain.", "known_errors": "This method missed our own marks against measurements. In r²SCAN+rVV10, dimers' binding on metals had a median error of 47% (0.09 eV; always guessing the measured median gives 34%), too strong in 6 of 14, with the right sign in 10 of 11 changes over 0.1 eV. Lone atoms' binding, nearly all on metals, had a median error of 26% (0.53 eV; always guessing the measured median gives 15%), too strong in 21 of 26, with the right sign in 48 of 62 changes over 0.1 eV. Whether the flat cluster of six is the lower gave the observed wetting in 50 of 59 pairs, and wrongly said 'wets' in 9 and 'does not wet' in 0, while guessing that metals alone are wetted gets 50. No nitride, silica or passivated face was among these. A search of twice the effort from another seed, on 25 random pairs of this sort, ended over 0.1 eV lower for 8 of 129 structures and as much higher for 1 (by at most 1.2 eV, or 11% of that one's binding against free atoms). It found 6 forms that the first hadn't, and missed 3. With a denser mesh (and a metal one layer thicker) or a wider sheet, the binding per atom of 12 clusters of four against free atoms moved by at most 0.09 eV (2%). Heaped less flat moved by at most 0.11 eV (10% of its mean size), but for one case whose new search missed the lowest heap, by 2.0 eV.", "energies_eV": {"heaped less flat, for the whole cluster (positive if flat is lower)": {"r²SCAN+rVV10": -0.72, "RPBE": -0.81, "PBEsol": -0.58}, "binding per atom, against lone adatoms": {"r²SCAN+rVV10": 1.95, "RPBE": 1.89, "PBEsol": 2.05}, "binding of the last atom, against a lone adatom": {"r²SCAN+rVV10": 2.28, "RPBE": 2.27, "PBEsol": 2.16}, "energy per atom over the bulk metal": {"r²SCAN+rVV10": 1.69, "RPBE": 1.52, "PBEsol": 1.67}, "binding per atom, against free atoms": {"r²SCAN+rVV10": 6.27, "RPBE": 5.52, "PBEsol": 7.12}, "binding against two clusters, of 3 and 2 atoms": {"r²SCAN+rVV10": 3.64, "RPBE": 3.48, "PBEsol": 3.68}}, "agreement_on_the_sign": {"heaped less flat, for the whole cluster (positive if flat is lower)": "all 3 methods agree", "binding per atom, against lone adatoms": "all 3 methods agree"}, "structures_in_r²SCAN+rVV10": {"surface_cell_ang": [[11.35, 0.0], [0.0, 11.35]], "flat": {"shape": "planar", "raised_atoms": 0, "distances_between_neighbours_ang": [2.42, 2.44, 2.45, 2.52, 2.58], "each_atom's_nearest_in_the_slab_ang": ["C 1.99", "C 2.00", "C 1.96", "C 1.99", "C 2.00"], "heights_over_the_clean_slab's_highest_atom_but_H_ang": [1.85, 1.84, 1.75, 1.86, 1.85], "largest_move_of_a_slab_atom_but_H_ang": 0.19, "bader_charge_e": -0.28, "atoms'_Hirshfeld_moments_muB": [0.7, 0.3, 0.0, 0.2, 0.0], "moment_of_the_cell_muB": 1.6, "work_function_eV": 4.33, "binding_within_the_cluster_lifted_off_and_frozen_eV": 13.24, "binding_of_that_frozen_cluster_to_the_slab_eV": 17.38, "distance_to_its_periodic_image_ang": 5.5, "atoms_from_its_middle_ang": ["Re 0.15 -2.57 0.02", "Re 1.47 -0.53 0.01", "Re -0.44 1.00 -0.08", "Re -1.83 -1.17 0.03", "Re 0.65 3.27 0.02"], "nearest_slab_atoms_ang": ["C -0.63 1.23 -2.01", "C -2.37 -1.35 -1.88", "C 0.25 -3.13 -1.89", "C 2.01 -0.49 -1.91", "C 1.14 3.89 -1.82", "Ta -1.12 3.49 -1.85", "Ta 1.69 1.74 -1.88", "Ta -0.19 -0.93 -2.05", "Ta -2.91 0.89 -1.95", "Ta -2.00 -3.63 -1.93", "Ta 2.53 -2.73 -1.94", "Ta 0.70 -5.30 -1.91"]}, "heaped": {"shape": "three-dimensional", "raised_atoms": 1, "distances_between_neighbours_ang": [2.47, 2.47, 2.47, 2.47, 2.57, 2.57, 2.57, 2.57], "each_atom's_nearest_in_the_slab_ang": ["C 2.01", "Ta 3.68", "C 2.01", "C 2.01", "C 2.01"], "heights_over_the_clean_slab's_highest_atom_but_H_ang": [1.86, 3.53, 1.86, 1.86, 1.86], "largest_move_of_a_slab_atom_but_H_ang": 0.14, "bader_charge_e": -0.19, "atoms'_Hirshfeld_moments_muB": [0.5, 0.1, 0.5, 0.5, 0.5], "moment_of_the_cell_muB": 2.4, "work_function_eV": 4.08, "binding_within_the_cluster_lifted_off_and_frozen_eV": 15.27, "binding_of_that_frozen_cluster_to_the_slab_eV": 16.06, "distance_to_its_periodic_image_ang": 7.8, "atoms_from_its_middle_ang": ["Re -1.78 -0.36 -0.33", "Re 0.00 0.00 1.34", "Re -0.36 1.78 -0.33", "Re 1.78 0.36 -0.33", "Re 0.36 -1.78 -0.33"], "nearest_slab_atoms_ang": ["C 0.44 -2.19 -2.30", "C 2.19 0.44 -2.30", "C -2.19 -0.44 -2.30", "C -0.44 2.19 -2.30", "Ta 0.00 0.00 -2.34", "Ta -1.79 -2.68 -2.25", "Ta 1.79 2.68 -2.25", "Ta 2.68 -1.79 -2.25", "Ta -2.68 1.79 -2.25", "Ta -4.39 -0.89 -2.29", "Ta 0.89 -4.39 -2.29", "Ta 4.39 0.89 -2.29", "Ta -0.89 4.39 -2.29"]}}, "lone_adatom": {"binding_against_the_free_atom_eV": {"r²SCAN+rVV10": 4.32, "RPBE": 3.63, "PBEsol": 5.07}, "in_r²SCAN+rVV10": {"each_atom's_nearest_in_the_slab_ang": ["C 1.87"], "heights_over_the_clean_slab's_highest_atom_but_H_ang": [1.71], "largest_move_of_a_slab_atom_but_H_ang": 0.16, "bader_charge_e": -0.28, "atoms'_Hirshfeld_moments_muB": [1.4], "moment_of_the_cell_muB": 0.8, "work_function_eV": 3.44}}, "free_atom's_unpaired_electrons": {"r²SCAN+rVV10": 5.0, "RPBE": 5.0, "PBEsol": 5.0}, "bulk_metal_cohesive_energy_eV": {"r²SCAN+rVV10": 7.96, "RPBE": 7.04, "PBEsol": 8.79}, "clean_slab_in_r²SCAN+rVV10": {"work_function_eV": 3.57}, "other_runs": "Those of the lone adatom, the clean slab and the other references are in this pair's record of two atoms, and each smaller cluster's in its own.", "run_times": ["relaxations with a learned potential, and not DFT, 5 runs (109 atoms): 1 to 30 s each on one shared H100.", "search for a cluster's structures on the learned potential PET-MAD-S v1.6.0 (109 atoms): 445 s on 8 vCPUs (Intel Xeon).", "search for a cluster's structures on the learned potential PET-OMat-S v1.0.0 (109 atoms): 558 s on 8 vCPUs (AMD EPYC).", "r²SCAN+rVV10 points of a first look at a cluster, in the DFT code, 7 runs (109 atoms): 17 to 30 s each on one H100.", "r²SCAN+rVV10 points of a first look at a cluster (first steps chosen on PET-MAD-S v1.6.0, corrected to them), in the DFT code, 6 runs (109 atoms): 26 to 32 s each on one H100.", "r²SCAN+rVV10 points of a first look at a cluster (first steps chosen on PET-OMat-S v1.0.0, corrected to them), in the DFT code, 5 runs (109 atoms): 21 to 61 s each on one H100.", "r²SCAN+rVV10 points that relax a cluster (first steps chosen on PET-MAD-S v1.6.0, corrected to them), in the DFT code, 3 runs (109 atoms): 21 to 42 s each on one H100.", "r²SCAN+rVV10 points that relax a cluster, with the search for lower states (first steps chosen on PET-MAD-S v1.6.0, corrected to them), in the DFT code, 2 runs (109 atoms): 85 to 87 s each on one H100.", "RPBE points that relax a cluster, with the search for lower states (first steps chosen on PET-MAD-S v1.6.0, corrected to them), in the DFT code, 2 runs (109 atoms): 57 to 85 s each on one H100.", "PBEsol points that relax a cluster, with the search for lower states (first steps chosen on PET-MAD-S v1.6.0, corrected to them), in the DFT code, 2 runs (109 atoms): 48 to 54 s each on one H100.", "r²SCAN+rVV10 single points of a cluster lifted off its slab, with the search for lower states, in the DFT code, 2 runs (5 atoms): 18 to 29 s each on one H100."]}